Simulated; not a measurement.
{"material": "R3c BaB₂O₄(11-20) on R3m InSe(0001)", "family": "junctions of semiconductors and insulators", "design": {"substrate": "InSe R3m", "film": "BaB2O4", "fit": 1}, "method": "One abrupt interface between two stoichiometric slabs in vacuum, at 0 K, with the film strained to the substrate. Indices are on the axes of each space group's standard setting. Each crystal was relaxed beforehand in r²SCAN+rVV10 in VASP. The learned potential PET-MAD ranked its faces and endings, and with D3 chose the arrangement, and but for magnetic metals and some other magnets set the film's thinning and inner displacements and each slab's far face, which DFT holds as they are. r²SCAN+rVV10 in our DFT code (PAW, 480 eV, dipole correction) relaxed up to 6 Å on each side of the interface, and the same atoms of each slab alone, for up to three pairs of endings. The values are those of the pair with the highest work of separation less the cost of its two cuts, which is the potential's less what the bare slabs gain in DFT. Band edges are those of the unstrained bulk crystals in HSE06, plus any spin–orbit shift from r²SCAN in VASP, lined up by the atoms' potentials in each slab's middle, and followed to the interface along any field there.", "check_against_measurements": {"summary": "The valence offsets were compared with published measurements on 103 pairs, whatever face was measured, and the conduction offsets on 40, many of them derived from measured gaps. They were 0.91 and 0.93 eV off (root mean square). Half of the valence offsets were within 0.38 eV, but 19 missed by over 1 eV, and the worst by 3.9 eV. Sorted afterwards, those with a face that is said to be made neutral by a partly filled plane, or with a warning of a field, did no better than predicting no change, and those with a gap of over 6 eV were about 1.2 eV off. The work and the dipole are unchecked. About a fifth of the library was added after this comparison: most of its magnets, ordered alloys and semimetals, every crystal of over 24 atoms, and those with Pr, Nd or a noble gas.", "properties": {"valence offset": {"bar": "missed, with a mean error in a change of 0.92 eV, against a bar of 0.35 and 1.76 for predicting no change", "least_change_taken_as_resolved": "0.95 eV"}, "conduction offset": {"bar": "missed, with a mean error in a change of 0.70 eV, against a bar of 0.35 and 1.42 for predicting no change", "least_change_taken_as_resolved": "0.95 eV"}}}, "known_limit": "Our DFT code often warns that a k-mesh, which is shifted off Γ, lacks the crystal's symmetry. For 107 bulk crystals with that warning, the HSE06 gaps were within 0.1 eV of VASP's. Its effect on the slabs is untested.", "warnings": ["Only those faces of BaB₂O₄ that have small cells were tried, so it may have one of lower energy.", "Nothing tests how far the two crystals would react in time, or whether this interface could be grown. Other faces, endings or oxygen contents can give very different values."], "substrate": {"formula": "InSe", "space_group": "R3m", "lattice_lengths_A": [4.022, 4.022, 25.297], "face": "(0001)", "cells_in_the_ending": 1, "outer_planes_before_relaxing": "Se, In at 1.3 Å", "on_the_relaxed_bare_face": "each element's outermost atom lies at a depth of 0.0 Å for Se and 1.3 Å for In", "hse06_gap_eV": 1.12, "r2scan_rvv10_gap_without_spin_orbit_coupling_eV": 0.8, "spin_orbit_coupling_included": true, "bare_ionisation_energy_eV": 5.68, "bare_electron_affinity_eV": 4.55}, "film": {"formula": "BaB2O4", "space_group": "R3c", "lattice_lengths_A": [12.534, 12.534, 12.445], "face": "(11-20)", "cells_in_the_ending": 1, "outer_planes_before_relaxing": "O₂, Ba₂O at 0.5 Å, BaO at 0.9 Å, B₂O₂ at 1.3 Å", "on_the_relaxed_bare_face": "each element's outermost atom lies at a depth of 0.0 Å for O, 0.3 Å for Ba and 1.2 Å for B", "note": "The lattice lengths are the unstrained crystal's, and the bare levels the strained film's.", "hse06_gap_eV": 6.72, "r2scan_rvv10_gap_without_spin_orbit_coupling_eV": 5.47, "spin_orbit_coupling_included": true, "bare_ionisation_energy_eV": 6.27, "bare_electron_affinity_eV": -0.46}, "fit": "1 cell of BaB₂O₄(11-20) on 6 of InSe(0001), with [1-10-1] along [1-210], in 84.1 Å² and 198 atoms; the film is strained by −3.0% and −3.7% in the plane and +2.7% along its normal", "values": {"valence_offset_eV": -0.95, "conduction_offset_eV": 4.65, "work_of_separation_J_per_m2": 0.28, "shortest_distance_across_A": 2.99, "interface_dipole_eV": -0.36, "alignment": "straddling (type I), with the lower conduction edge in InSe and the higher valence edge in InSe"}, "standard_errors": {}, "definitions": {"valence_offset_eV": "The film's valence edge less the substrate's.", "conduction_offset_eV": "The film's conduction edge less the substrate's.", "work_of_separation_J_per_m2": "The energy to part the interface into two relaxed slabs, with the film still strained.", "shortest_distance_across_A": "The shortest distance between an atom of the substrate and one of the film.", "interface_dipole_eV": "How far joining raises the film's levels against the substrate's, from where a common vacuum level puts them."}, "search": ["the learned potential PET-MAD, with D3's dispersion, relaxed 32 placings, and has a work of separation of 0.33 J/m² for this one", "InSe ends, before relaxing and in one cell of its face, in Se, In at 1.3 Å", "BaB₂O₄ ends, before relaxing and in one cell of its face, in O₂, Ba₂O at 0.5 Å, BaO at 0.9 Å, B₂O₂ at 1.3 Å"], "other_endings": [], "bonding": "shortest distance across 2.99 Å (O–Se, the film's atom first); contacts within 1.17 times their covalent radii and 0.7 Å of both atoms' shortest: Ba–Se 4.8 per nm² at 3.53–3.77 Å", "structure": {"cell_A": [[-8.044, 0.0, 0.0], [2.011, -10.449, 0.0], [0.0, 0.0, 56.0]], "symbols": "Se In In Se Se In In Se Se In In Se Se In In Se Se In In Se Se In In Se Se In In Se Se In In Se Se In In Se Se In In Se Se In In Se Se In In Se Se In In Se Se In In Se Se In In Se Se In In Se Se In In Se Se In In Se O O Ba Ba O O Ba B B O O B O O B O B O O B O O B O O B O B O O B O O B B Ba O O Ba Ba O O O O Ba Ba O O Ba B B O O B O O B O B O O B O O B O O B O B O O B O O B B Ba O O Ba Ba O O O O Ba Ba O O Ba B B O O B O O B O B O O B O O B O O B O B O O B O O B B Ba O O Ba Ba O O", "substrate_atoms": 72, "positions_from_the_learned_potential_A": [[-2.01, -3.48, 6.6], [-4.02, -4.64, 7.87], [-4.02, -4.64, 10.67], [-0.0, -6.97, 11.94], [-4.02, -4.64, 15.04], [-2.01, -5.81, 16.31], [-2.01, -5.81, 19.1], [-4.02, -4.64, 20.37], [-2.01, -5.81, 23.47], [-4.02, -6.97, 24.73], [-5.99, -3.49, 27.56], [-2.05, -5.8, 28.85], [-2.01, -10.44, 6.6], [-6.03, -1.15, 7.87], [-6.03, -1.16, 10.67], [-2.01, -3.48, 11.94], [-6.03, -1.16, 15.04], [-4.02, -2.32, 16.31], [-4.02, -2.32, 19.1], [-6.03, -1.16, 20.37], [-4.02, -2.32, 23.47], [-6.03, -3.48, 24.75], [-8.01, -0.0, 27.47], [-4.0, -2.33, 28.87], [-6.03, -3.48, 6.6], [0.0, -4.64, 7.87], [-0.0, -4.64, 10.67], [-4.02, -6.97, 11.94], [-0.0, -4.64, 15.04], [-6.03, -5.81, 16.31], [-6.03, -5.81, 19.1], [-0.0, -4.64, 20.37], [-6.03, -5.81, 23.47], [-0.01, -6.96, 24.76], [-2.04, -3.52, 27.52], [-6.0, -5.83, 28.79], [-6.03, -10.44, 6.6], [-2.01, -1.15, 7.87], [-2.01, -1.16, 10.67], [-6.03, -3.48, 11.94], [-2.01, -1.16, 15.04], [0.0, -2.32, 16.31], [-0.0, -2.32, 19.1], [-2.01, -1.16, 20.37], [-0.0, -2.32, 23.47], [-2.01, -3.48, 24.73], [-4.03, -0.03, 27.55], [-0.0, -2.33, 28.76], [0.0, -6.96, 6.6], [-2.01, -8.12, 7.87], [-2.01, -8.13, 10.67], [2.01, -10.45, 11.94], [-2.01, -8.13, 15.04], [0.0, -9.29, 16.31], [-0.0, -9.29, 19.1], [-2.01, -8.13, 20.37], [-0.0, -9.29, 23.47], [-4.03, -0.0, 24.74], [-4.0, -6.97, 27.5], [0.03, -9.32, 28.76], [-4.02, -6.96, 6.6], [-6.03, -8.12, 7.87], [-6.03, -8.13, 10.67], [-2.01, -10.45, 11.94], [-6.03, -8.13, 15.04], [-4.02, -9.29, 16.31], [-4.02, -9.29, 19.1], [-6.03, -8.13, 20.37], [-4.02, -9.29, 23.47], [-8.04, -0.0, 24.71], [-0.03, -6.94, 27.58], [-4.03, -9.29, 28.82], [-5.42, -1.35, 49.4], [-1.29, -9.76, 48.98], [-3.26, -2.61, 49.1], [-4.38, -6.53, 48.78], [-5.4, -4.28, 48.77], [1.3, -7.4, 48.4], [1.18, -9.96, 48.44], [-5.52, -1.03, 48.16], [-1.65, -9.24, 47.85], [-0.7, -6.11, 48.17], [0.54, -3.31, 48.1], [-6.26, -3.89, 47.85], [-2.75, -8.39, 47.62], [-2.65, -4.78, 47.84], [0.41, -6.76, 47.66], [-6.54, -0.25, 47.6], [-1.54, -5.33, 47.38], [-1.27, -1.92, 47.42], [-4.59, -1.51, 47.17], [-0.18, -2.62, 47.15], [-0.84, -9.48, 46.69], [-5.95, -4.07, 46.46], [-3.05, -7.8, 46.37], [0.55, -6.73, 46.25], [-4.08, -6.99, 46.23], [-4.69, -10.43, 46.24], [-1.24, -5.22, 46.0], [-4.62, -1.19, 45.82], [-5.81, -9.88, 45.82], [0.32, -2.64, 45.82], [-1.06, -8.92, 45.44], [-2.18, -8.07, 45.33], [-5.65, -0.33, 45.39], [-6.61, -3.4, 45.42], [-0.27, -6.0, 45.37], [-3.66, -4.41, 44.99], [-3.8, -1.7, 44.92], [-0.32, -9.15, 44.37], [-1.36, -1.12, 44.4], [-5.9, -7.74, 44.35], [-6.17, -3.45, 44.17], [-0.1, -6.09, 44.06], [-4.12, -6.09, 43.03], [-2.15, -3.45, 42.92], [-1.89, -7.7, 42.71], [-5.39, -1.02, 42.69], [-4.44, -9.08, 42.48], [0.24, -1.67, 42.14], [0.31, -4.37, 42.13], [-4.29, -5.9, 41.74], [-2.56, -3.28, 41.68], [-1.65, -0.4, 41.7], [-6.38, -8.05, 41.65], [-5.17, -8.73, 41.44], [-3.74, -2.62, 41.34], [-1.72, -9.82, 41.27], [-0.53, -1.11, 41.25], [-5.37, -5.2, 41.2], [-0.6, -10.34, 40.84], [-0.2, -6.83, 40.84], [-3.39, -6.42, 40.8], [0.87, -7.55, 40.62], [-1.82, -3.74, 40.56], [-4.83, -8.97, 40.1], [-4.16, -2.32, 40.03], [-0.37, -1.2, 39.86], [-5.23, -1.61, 39.81], [-5.63, -5.11, 39.82], [-0.34, -10.42, 39.46], [-3.55, -6.34, 39.41], [-6.75, -4.59, 39.39], [1.29, -7.84, 39.31], [-2.15, -3.51, 39.21], [-3.36, -2.82, 39.0], [-4.66, -5.62, 38.96], [-5.57, -8.51, 38.98], [-1.27, -0.67, 38.92], [-2.7, -9.59, 38.52], [-2.77, -6.9, 38.52], [-1.43, -3.86, 38.17], [-0.36, -6.25, 37.97], [-6.92, -2.47, 37.95], [-5.17, -8.68, 37.74], [-1.11, -0.86, 37.62], [-5.13, -0.86, 36.6], [-1.15, -8.67, 36.48], [-2.9, -2.57, 36.28], [-4.39, -6.34, 36.23], [-5.39, -3.93, 36.23], [1.21, -6.91, 35.7], [1.36, -9.64, 35.64], [-5.29, -0.78, 35.28], [-1.6, -8.62, 35.24], [-0.66, -5.57, 35.19], [-7.26, -2.83, 35.33], [-6.13, -3.67, 35.18], [-2.73, -7.88, 34.86], [-2.82, -4.68, 34.72], [0.4, -6.4, 34.78], [-6.27, -0.03, 34.65], [-1.69, -5.23, 34.31], [-1.13, -1.72, 34.48], [-4.46, -1.51, 34.42], [-0.1, -2.52, 34.31], [-0.94, -9.27, 34.19], [-5.92, -4.17, 33.9], [-3.24, -7.84, 33.53], [0.48, -6.71, 33.43], [-4.35, -7.16, 33.29], [-6.57, -0.18, 33.27], [-1.5, -5.51, 32.94], [-4.6, -1.58, 33.02], [-5.68, -10.12, 32.81], [0.18, -3.07, 33.05], [-1.28, -9.12, 32.82], [-2.51, -8.51, 32.56], [-5.7, -0.94, 32.49], [-6.73, -3.85, 32.76], [-0.44, -6.25, 32.42], [-3.93, -4.8, 32.11], [-3.72, -2.26, 32.31], [-0.44, -9.54, 31.9], [-1.42, -1.35, 31.79], [-6.24, -8.0, 31.56], [-6.37, -4.24, 31.58], [-0.27, -6.59, 31.18]], "relaxed_positions_A": [[-2.01, -3.48, 6.6], [-4.02, -4.64, 7.87], [-4.02, -4.64, 10.67], [0.0, -6.97, 11.94], [-4.02, -4.64, 15.04], [-2.01, -5.81, 16.31], [-2.01, -5.81, 19.1], [-4.02, -4.64, 20.37], [-2.01, -5.81, 23.47], [-4.02, -6.97, 24.72], [-6.0, -3.48, 27.56], [-2.05, -5.79, 28.85], [-2.01, -10.44, 6.6], [-6.03, -1.15, 7.87], [-6.03, -1.16, 10.67], [-2.01, -3.48, 11.94], [-6.03, -1.16, 15.04], [-4.02, -2.32, 16.31], [-4.02, -2.32, 19.1], [-6.03, -1.16, 20.37], [-4.02, -2.32, 23.47], [-6.03, -3.48, 24.75], [-8.03, 0.0, 27.47], [-4.01, -2.32, 28.85], [-6.03, -3.48, 6.6], [0.0, -4.64, 7.87], [0.0, -4.64, 10.67], [-4.02, -6.97, 11.94], [0.0, -4.64, 15.04], [-6.03, -5.81, 16.31], [-6.03, -5.81, 19.1], [0.0, -4.64, 20.37], [-6.03, -5.81, 23.47], [-0.0, -6.96, 24.77], [-2.05, -3.52, 27.51], [-5.99, -5.81, 28.78], [-6.03, -10.44, 6.6], [-2.01, -1.15, 7.87], [-2.01, -1.16, 10.67], [-6.03, -3.48, 11.94], [-2.01, -1.16, 15.04], [0.0, -2.32, 16.31], [0.0, -2.32, 19.1], [-2.01, -1.16, 20.37], [0.0, -2.32, 23.47], [-2.01, -3.48, 24.73], [-4.03, -0.02, 27.54], [-0.01, -2.33, 28.74], [0.0, -6.96, 6.6], [-2.01, -8.12, 7.87], [-2.01, -8.13, 10.67], [2.01, -10.45, 11.94], [-2.01, -8.13, 15.04], [0.0, -9.29, 16.31], [0.0, -9.29, 19.1], [-2.01, -8.13, 20.37], [0.0, -9.29, 23.47], [-4.02, -0.0, 24.74], [-4.0, -6.95, 27.49], [0.02, -9.31, 28.76], [-4.02, -6.96, 6.6], [-6.03, -8.12, 7.87], [-6.03, -8.13, 10.67], [-2.01, -10.45, 11.94], [-6.03, -8.13, 15.04], [-4.02, -9.29, 16.31], [-4.02, -9.29, 19.1], [-6.03, -8.13, 20.37], [-4.02, -9.29, 23.47], [-8.04, 0.0, 24.71], [-0.02, -6.94, 27.59], [-4.03, -9.28, 28.8], [-5.42, -1.36, 49.4], [-1.3, -9.76, 48.98], [-3.26, -2.62, 49.09], [-4.39, -6.54, 48.78], [-5.41, -4.28, 48.76], [1.3, -7.4, 48.39], [1.18, -9.97, 48.43], [-5.52, -1.03, 48.16], [-1.65, -9.24, 47.84], [-0.7, -6.11, 48.16], [0.54, -3.31, 48.1], [-6.26, -3.9, 47.84], [-2.76, -8.39, 47.61], [-2.65, -4.78, 47.84], [0.41, -6.76, 47.65], [-6.54, -0.26, 47.59], [-1.54, -5.34, 47.38], [-1.28, -1.92, 47.42], [-4.59, -1.52, 47.16], [-0.19, -2.62, 47.14], [-0.85, -9.49, 46.68], [-5.95, -4.08, 46.46], [-3.05, -7.81, 46.37], [0.54, -6.74, 46.25], [-4.08, -6.99, 46.22], [-4.7, -10.44, 46.23], [-1.25, -5.22, 45.99], [-4.62, -1.2, 45.81], [-5.82, -9.89, 45.82], [0.32, -2.65, 45.82], [-1.06, -8.93, 45.43], [-2.18, -8.08, 45.32], [-5.65, -0.34, 45.38], [-6.62, -3.41, 45.41], [-0.27, -6.01, 45.37], [-3.66, -4.41, 44.99], [-3.8, -1.71, 44.92], [-0.32, -9.15, 44.37], [-1.36, -1.13, 44.39], [-5.91, -7.75, 44.34], [-6.18, -3.46, 44.17], [-0.11, -6.09, 44.05], [-4.13, -6.09, 43.03], [-2.16, -3.46, 42.91], [-1.89, -7.7, 42.7], [-5.39, -1.03, 42.68], [-4.45, -9.09, 42.48], [0.24, -1.68, 42.14], [0.31, -4.37, 42.13], [-4.3, -5.9, 41.73], [-2.56, -3.29, 41.67], [-1.65, -0.4, 41.69], [-6.38, -8.06, 41.65], [-5.17, -8.74, 41.44], [-3.74, -2.63, 41.34], [-1.73, -9.83, 41.26], [-0.54, -1.12, 41.24], [-5.37, -5.21, 41.19], [-0.6, -10.34, 40.83], [-0.21, -6.84, 40.83], [-3.39, -6.43, 40.79], [0.86, -7.56, 40.62], [-1.82, -3.75, 40.55], [-4.83, -8.97, 40.09], [-4.16, -2.33, 40.02], [-0.38, -1.2, 39.85], [-5.23, -1.61, 39.81], [-5.63, -5.12, 39.81], [-0.34, -10.43, 39.45], [-3.56, -6.34, 39.41], [-6.75, -4.6, 39.38], [1.29, -7.85, 39.3], [-2.16, -3.51, 39.21], [-3.36, -2.83, 38.99], [-4.67, -5.63, 38.95], [-5.58, -8.51, 38.97], [-1.28, -0.68, 38.91], [-2.7, -9.6, 38.52], [-2.78, -6.9, 38.51], [-1.43, -3.87, 38.17], [-0.37, -6.26, 37.96], [-6.92, -2.48, 37.94], [-5.17, -8.68, 37.73], [-1.11, -0.87, 37.62], [-5.13, -0.87, 36.59], [-1.15, -8.68, 36.48], [-2.9, -2.57, 36.29], [-4.39, -6.35, 36.24], [-5.39, -3.95, 36.22], [1.22, -6.93, 35.66], [1.36, -9.65, 35.66], [-5.29, -0.78, 35.28], [-1.6, -8.62, 35.24], [-0.65, -5.57, 35.16], [-7.26, -2.84, 35.32], [-6.14, -3.68, 35.17], [-2.72, -7.88, 34.84], [-2.82, -4.69, 34.71], [0.4, -6.41, 34.75], [-6.27, -0.01, 34.65], [-1.69, -5.23, 34.3], [-1.13, -1.72, 34.47], [-4.47, -1.51, 34.41], [-0.1, -2.53, 34.3], [-0.94, -9.28, 34.19], [-5.92, -4.18, 33.89], [-3.23, -7.85, 33.52], [0.47, -6.71, 33.39], [-4.34, -7.16, 33.27], [-6.57, -0.17, 33.27], [-1.51, -5.51, 32.93], [-4.61, -1.57, 33.01], [-5.69, -10.1, 32.81], [0.17, -3.09, 33.05], [-1.26, -9.11, 32.82], [-2.5, -8.51, 32.55], [-5.72, -0.92, 32.48], [-6.73, -3.86, 32.75], [-0.45, -6.24, 32.39], [-3.93, -4.78, 32.16], [-3.73, -2.23, 32.29], [-0.42, -9.52, 31.89], [-1.42, -1.34, 31.82], [-6.23, -7.98, 31.57], [-6.38, -4.27, 31.56], [-0.29, -6.57, 31.14]], "largest_force_eV_per_A": 0.072}, "notes_on_the_results": {"warnings": ["In the slab of BaB₂O₄, the elements' potentials have shifted from the bulk's by amounts that differ by 0.30 eV, and their mean places its edges."]}, "run_times": ["structure search with the learned potential PET-MAD and D3 (198 atoms): 826 s on 16 vCPUs (AMD EPYC).", "r²SCAN+rVV10 potentials and edges of a bulk crystal in our DFT code, 2 runs (4 to 42 atoms): 8 to 18 s each on 16 vCPUs (AMD EPYC, Intel Xeon).", "HSE06 band edges of a bulk crystal in our DFT code (4 atoms): 13 s on 16 vCPUs (AMD EPYC).", "HSE06 band edges of a bulk crystal in our DFT code (42 atoms): 25 s on 60 vCPUs (AMD EPYC).", "r²SCAN+rVV10 relaxation of a slab in our DFT code, 3 runs (72 to 198 atoms): 91 to 705 s each on 16 vCPUs (Intel Xeon).", "r²SCAN+rVV10 single point of a slab in our DFT code, 3 runs (72 to 198 atoms): 109 to 678 s each on 16 vCPUs (Intel Xeon)."]}